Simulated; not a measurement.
{"property": "energy of slip along a plane", "host": "CdS", "host_structure": "wurtzite", "slip": "slip by 1/3[-1 2 -1 0] on (1 0 -1 0)", "condition": "−2% of biaxial strain", "series": ["The slip by 1/3[-1 2 -1 0] on (1 0 -1 0) in wurtzite CdS, by biaxial strain"], "definition": "It's the generalised stacking-fault energy: the excess over the perfect crystal, for each unit of area, as the crystal above a plane slips on that below. Its highest value is the unstable fault energy, and isn't a dislocation's Peierls barrier. On the straight path the atoms and the cell relax only along the normal. Its second half mirrors its first. No atom relaxes along the vector, and the plane keeps its smallest cell, so a lower route may exist. Where the plane has unlike gaps between its layers of atoms, the curve is for one of them, which the structure shows. The strain lies in the fault's plane, and the crystal is free along the normal.", "method": "r²SCAN, with plane waves and PAW, in a leaning periodic cell of 24 atoms with no vacuum, and one slip plane in its 22 Å. The learned potential PET-MAD mapped 165 shifts, up to 1.5 Å to either side of the straight path, in the unstrained neutral crystal. It found no route over 4% lower, and r²SCAN's top fell by under 2% when it was shaken and freed sideways. The plane waves faded out smoothly about a cutoff of 390 eV, with Gaussian smearing of 0.05 eV, and energies are taken to zero width. It was relaxed on 7×4×1 (generalised) k-points, and its energy is on 11×7×1 (generalised). The DFT code's search for lower electronic states ran on each final structure, and included magnetic ones. HSE06, PBEsol and LDA repeated the highest points as single points on r²SCAN's structures, at 300, 300 and 300 eV. The structures were scaled by 0.991 for PBEsol and 0.979 for LDA, which brings the pure host to that functional's own volume. HSE06 took the coarser mesh, and its energies add r²SCAN's change from that to the finer one. There is no spin–orbit coupling, and no vibration or temperature. Neighbours are listed out to 3.10 Å, or to 1.22 times the nearest one's distance if that is more.", "known_errors": "The energy of slip hasn't been checked against measurements. Cells half as long again moved six curves' tops by 0.3% on average. A search on a wider grid, with about four times the points, found no lower unbroken path for any of 20 curves drawn at random. The effect of strain or of carriers hasn't been checked against measurements.", "geometry_r2SCAN": {"vector_in_the_printed_cells_ang": [-4.081, 0.0, 0.0], "its_length_ang": 4.081, "gap_between_the_atomic_planes_ang": 2.364}, "straight_path": {"highest_energy_mJ_per_m2": {"r2SCAN": 470, "HSE06": 528, "PBEsol": 467, "LDA": 480}, "agreement": "The methods agree on the sign. They span 61, or 13% of their mean size.", "its_share_of_the_vector": 0.5, "steepest_slope_r2SCAN_GPa": 3.84, "curve_r2SCAN": {"share_of_the_vector": [0.071, 0.143, 0.214, 0.286, 0.357, 0.429, 0.5], "energy_mJ_per_m2": [14.0, 56.1, 126, 223, 333, 429, 470], "restoring_stress_GPa": [0.96, 1.93, 2.89, 3.66, 3.77, 2.52, 0.0], "expansion_along_the_normal_ang": [-0.01, -0.02, -0.04, -0.06, -0.07, -0.06, -0.06], "gap_on_the_mesh_eV": [2.07, 2.04, 1.99, 1.92, 1.82, 1.73, 1.69], "shortest_distance_across_the_plane_ang": ["Cd–S 2.54", "Cd–S 2.56", "Cd–S 2.59", "Cd–S 2.65", "S–Cd 2.74", "S–Cd 2.88", "S–Cd 3.06"]}, "at_the_highest_point_r2SCAN": {"on_the_coarser_mesh_mJ_per_m2": 469, "nearest_inequivalent_atoms": [{"element": "Cd", "height_ang": -4.92, "neighbours_ang": "3 S at 2.529, 1 S at 2.537", "bader_charge_e": 0.94}, {"element": "S", "height_ang": -4.81, "neighbours_ang": "3 Cd at 2.535, 1 Cd at 2.540", "bader_charge_e": -0.94}, {"element": "S", "height_ang": -2.52, "neighbours_ang": "1 Cd at 2.528, 1 Cd at 2.538, 2 Cd at 2.569", "bader_charge_e": -0.93}, {"element": "Cd", "height_ang": -2.39, "neighbours_ang": "2 S at 2.539, 2 S at 2.599", "bader_charge_e": 0.94}, {"element": "Cd", "height_ang": -1.16, "neighbours_ang": "1 S at 2.541, 2 S at 2.569, 2 S at 3.060", "bader_charge_e": 0.98}, {"element": "S", "height_ang": -0.98, "neighbours_ang": "1 Cd at 2.541, 2 Cd at 2.599, 2 Cd at 3.060", "bader_charge_e": -0.98}], "cell_ang": [[4.081, 0.0, 0.0], [0.0, 6.63, 0.0], [-2.04, 0.0, 22.08]], "atoms_ang": ["S 0.000 4.113 1.189", "Cd 0.000 0.018 1.283", "Cd 2.040 3.333 2.464", "S 2.040 0.798 2.561", "S 2.040 4.113 4.875", "Cd 2.040 0.018 4.979", "Cd 0.000 3.333 6.148", "S 0.000 0.798 6.263", "S 0.000 4.113 8.553", "Cd 0.000 0.018 8.680", "Cd 2.040 3.333 9.905", "S 2.040 0.798 10.089", "S 0.000 4.113 12.048", "Cd 0.000 0.018 12.232", "Cd 2.040 3.333 13.457", "S 2.040 0.798 13.584", "S 2.040 4.113 15.874", "Cd 2.040 0.018 15.989", "Cd 0.000 3.333 17.158", "S 0.000 0.798 17.262", "S 0.000 4.113 19.576", "Cd 0.000 0.018 19.673", "Cd 2.040 3.333 20.854", "S 2.040 0.798 20.948"]}}, "perfect_crystal_r2SCAN": {"space_group": "P6_3mc (186)", "unstrained_cell_to_which_the_indices_refer": {"a_ang": 4.164, "b_ang": 4.164, "c_ang": 6.765, "alpha": 90.0, "beta": 90.0, "gamma": 120.0}, "bulk_modulus_at_fixed_shape_and_sites_GPa": 60, "unstrained_gap_eV": 1.64, "stress_xx_yy_zz_GPa_tension_positive": [-1.4, -1.7, 0.0], "atoms": [{"element": "S", "neighbours_ang": "2 Cd at 2.530, 2 Cd at 2.535", "bader_charge_e": -0.95}, {"element": "Cd", "neighbours_ang": "2 S at 2.530, 2 S at 2.535", "bader_charge_e": 0.94}]}, "run_times": ["r²SCAN relaxation of the perfect crystal, in the DFT code (4 atoms): 13 s on 8 vCPUs (AMD EPYC).", "a search of paths of slip on the learned potential PET-MAD (16 atoms): 38 s on 16 vCPUs (AMD EPYC).", "r²SCAN single points of the perfect crystal, in the DFT code (24 atoms): 87 s on 8 vCPUs (AMD EPYC 9755).", "r²SCAN relaxations and single points along a slip, in the DFT code, 2 runs (24 atoms): 79 to 1,107 s each on 16 vCPUs (AMD EPYC, Intel Xeon).", "HSE06 single points on r²SCAN's structures, in the DFT code (24 atoms): 201 s on 16 vCPUs (Intel Xeon 6975P-C).", "PBEsol search for the perfect crystal's volume, in the DFT code (4 atoms): 5 s on 8 vCPUs (AMD EPYC).", "PBEsol single points on r²SCAN's structures, in the DFT code (24 atoms): 49 s on 16 vCPUs (AMD EPYC 9755).", "LDA search for the perfect crystal's volume, in the DFT code (4 atoms): 4 s on 8 vCPUs (AMD EPYC).", "LDA single points on r²SCAN's structures, in the DFT code (24 atoms): 57 s on 16 vCPUs (AMD EPYC 9755)."]}